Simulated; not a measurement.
{"formula": "Ca6RhCu2", "space_group": "P2_1/c", "property": "plasma frequency and Fermi velocity", "method": {"name": "r²SCAN", "program": "The DFT code and BoltzTraP2 26.3.1", "known_error": "In our tests on 28 metals, its plasma frequencies missed the measured ones by 13% in the median and were mostly too high, most of all in the magnets Fe and FeSn, at 1.7 and 2.6 times the measured."}, "notes": ["BoltzTraP2 interpolated the bands from 2232 irreducible k-points. The sums over the Fermi surface are at 300 K, without spin–orbit coupling. The plasma frequency is Drude's, unscreened. All electrons are taken to have one mean free path λ, which isn't calculated. Correlations that make electrons heavier are left out."], "values": {"plasma_frequency_eV": 2.44, "rms_fermi_velocity_1e5_m_per_s": 3.44, "resistivity_times_mean_free_path_1e-16_ohm_m2": 31.0, "lowest_plasma_frequency_eV": 1.93, "highest_plasma_frequency_eV": 2.7, "resistivity_times_mean_free_path_along_best_axis_1e-16_ohm_m2": 26.6, "resistivity_times_mean_free_path_along_worst_axis_1e-16_ohm_m2": 44.6}, "structure": {"cell": {"a": 6.87, "b": 7.742, "c": 12.275, "beta": 125.22}, "sites": [["Ca", "4e", 0.1038, 0.039, 0.2509], ["Ca", "4e", 0.2251, 0.684, 0.0647], ["Ca", "4e", 0.4045, 0.1662, 0.0684], ["Rh", "2a", 0, 0, 0], ["Cu", "4e", 0.285, 0.1232, 0.7353]], "relaxed_in": "r²SCAN", "starting_structure": "a guess, made by putting other elements into a known structure and scaling its cell"}, "ground_state": {"method": "r²SCAN", "program": "dft", "energy_above_hull_meV_per_atom": 81, "magnetic_order": "none"}, "notes_on_the_results": {"notes": ["The plasma frequency is 2.70 eV along b, 2.63 at 2° from [10−1] and 1.93 at 21° from the normal to the bc plane, with a root mean square of 2.44. On their own k-mesh, these sums have 0.57 states per eV and atom at the Fermi level.", "The resistivity times λ is 26.6 × 10⁻¹⁶ Ω m² along b, 27.1 at 17° from c and 44.6 at 17° from the normal to the bc plane, with a harmonic mean of 31.0."]}, "run_times": {"this_property": ["r²SCAN single point with band energies, 11 runs (18 atoms, 90 k-points): from 45 s (bands at 310 k-points) to 2.8 min (bands at 744 k-points) on 16 vCPUs (Intel Xeon), summing to 18 min.", "BoltzTraP2, band interpolation and Boltzmann transport, 5 runs (18 atoms): from 2 s (8 bands, 45 irreducible k-points) to 32 s (9 bands, 2,232 irreducible k-points) on 4 vCPUs (AMD EPYC), summing to 47 s.", "Together these used 4.8 vCPU-hours."]}}